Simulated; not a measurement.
{"formula": "Bi16Te3", "space_group": "R-3m", "property": "relaxed structure and formation energy", "method": {"name": "r²SCAN+rVV10", "program": "our DFT code", "known_error": "On layered crystals in our tests, it missed measured formation enthalpies by 0.08 eV per atom and volumes by 1.9% on average. Its competing phases and elements may have used any of our builds. Put on one zero, their energies agreed within 0.13 meV per atom in nine of ten, but about one magnetic run in fifty ended in another state."}, "notes": ["A learned potential took the relaxation's first steps, and DFT finished it. No distortion of lower symmetry was looked for, except any that an order of spins or orbitals brings, so the crystal may be unstable against one.", "The hull is built from a list of measured and predicted phases of these elements, in the same method. Most of those were relaxed by a learned potential and then loosely by DFT, which in a few left the potential's cell as it was.", "Without spin–orbit coupling, which lowers free atoms of Tl, Pb, Bi and Po, the cohesive energy is too high.", "A label such as Bi1 counts that element's sites, in the structure's order.", "The formation energy is relative to rhombohedral Bi and trigonal Te.", "Our list of phases has no other structure of this formula, so none was compared."], "caution": "Some of these results are doubtful; see the notes after them.", "structure": {"cell": {"a": 4.495, "c": 114.861}, "sites": [["Bi", "6c", 0, 0, 0.0535], ["Bi", "6c", 0, 0, 0.1032], ["Bi", "6c", 0, 0, 0.1596], ["Bi", "6c", 0, 0, 0.209], ["Bi", "6c", 0, 0, 0.2657], ["Bi", "6c", 0, 0, 0.3162], ["Bi", "6c", 0, 0, 0.4224], ["Bi", "6c", 0, 0, 0.4718], ["Te", "3a", 0, 0, 0], ["Te", "6c", 0, 0, 0.3651]], "relaxed_in": "r²SCAN+rVV10", "before_relaxation": {"source": "a guess, made by putting other elements into another crystal's structure, and relaxing or resizing it with learned potentials", "space_group": "R-3m", "cell": {"a": 4.525, "c": 115.345}, "sites": [["Bi", "6c", 0, 0, 0.0531], ["Bi", "6c", 0, 0, 0.1028], ["Bi", "6c", 0, 0, 0.1597], ["Bi", "6c", 0, 0, 0.2089], ["Bi", "6c", 0, 0, 0.2662], ["Bi", "6c", 0, 0, 0.3163], ["Bi", "6c", 0, 0, 0.4223], ["Bi", "6c", 0, 0, 0.4716], ["Te", "3a", 0, 0, 0], ["Te", "6c", 0, 0, 0.3647]]}}, "values": {"formation_energy_eV_per_atom": -0.071, "energy_above_hull_meV_per_atom": null, "cohesive_energy_eV_per_atom": 2.61, "band_gap_eV": 0.0, "states_at_fermi_level_per_eV_per_atom": null, "unenhanced_sommerfeld_coefficient_mJ_per_K2_per_mol_of_atoms": null, "density_g_per_cm3": 9.24, "volume_Å3_per_atom": 35.26, "magnetic_order": "none", "formation_energy_with_spin_orbit_eV_per_atom": -0.052, "band_gap_with_spin_orbit_eV": 0.0, "states_at_fermi_level_with_spin_orbit_per_eV_per_atom": null, "dimensions_of_bonding": 2, "is_polar": false, "nearest_neighbours_Å": {"Bi–Bi": 3.06, "Bi–Te": 3.09}, "neighbours": {"Bi1": "3 Bi at 3.06 Å and 3 Te at 3.60 Å", "Bi2, Bi3, Bi4, Bi5, Bi7 and Bi8": "6 Bi (3 at 3.06 and 3 at 3.55 to 3.57 Å) [octahedron, uneven bonds, angles 78 to 94°]", "Bi6": "6 Te (3 at 3.09 and 3 at 3.26 Å) [BiTe₆ octahedron, angles 87 to 93°]", "Te1": "6 Bi at 3.26 Å [TeBi₆ octahedron]", "Te2": "6 Bi (3 at 3.09 and 3 at 3.60 Å)"}, "lowest_mixture_of_other_formulas": null, "energy_above_that_mixture_meV_per_atom": null}, "notes_on_the_results": {"notes": ["The values with spin–orbit coupling rest on a further run, with no atom moved. All the others leave it out. In our tests on six compounds, our DFT code and VASP differed by 0.01 eV per atom on average in the coupling's effect on the formation energy. Its states at the Fermi level have no value with spin–orbit coupling, since the further runs, on their own k-points, don't agree well enough with the ground state.", "Through its 3 Te, Bi1 shares edges with 3 Bi, and corners with 9 Bi (Bi–Te–Bi 77 to 169°). Through its 6 Te, Bi6 shares edges with 12 Bi, and corners with 6 Bi (Bi–Te–Bi 169 to 180°).", "The strongest bonds, judged by their lengths, form layers, and the shortest contact between those is Bi–Bi at 3.55 Å.", "The relaxed crystal is itself among the listed phases, one built by analogy with a form of Sb₁₆Te₃.", "No moments survive from a start with parallel spins.", "It has no gap, as the valence and conduction bands overlap, by at least 0.16 eV.", "With spin–orbit coupling it has no gap, as the valence and conduction bands overlap by at least 0.03 eV. Without it there is none, as they overlap by at least 0.16 eV. The two overlaps come from different k-points, so a change in them needn't all be the coupling's.", "Its bands, in r²SCAN+rVV10, touch or overlap only slightly, and that functional can close a real gap.", "No value is given for the states at the Fermi level or the Sommerfeld coefficient, since the k-mesh may be too coarse for them."]}, "run_times": {"relaxation_and_ground_state": ["The learned potential PET-MAD, first guess at the structure, which DFT may not use (19 atoms): 11 s on 4 vCPUs (AMD EPYC).", "Our DFT code, r²SCAN+rVV10 single point, 3 runs (19 atoms): from 7 s (64 k-points, light settings) to 14 s (64 k-points, spin-polarised, light settings) on 16 vCPUs (AMD EPYC), summing to 34 s.", "Our DFT code, r²SCAN+rVV10 relaxation, 2 runs (19 atoms): 29 s (169 k-points, 6 steps) and 30 s (100 k-points, 8 steps) on 16 vCPUs (AMD EPYC).", "Our DFT code, r²SCAN+rVV10 single point with band energies, 3 runs (19 atoms, 100 k-points): from 15 s (bands at 26 k-points) to 22 s (bands at 51 k-points) on 16 vCPUs (AMD EPYC), summing to 58 s.", "Our DFT code, r²SCAN+rVV10 single point with density of states (19 atoms, 49 k-points, 392-point k-mesh for the density of states): 43 s on 16 vCPUs (AMD EPYC).", "Our DFT code, r²SCAN+rVV10+SOC single point with density of states (19 atoms, 49 k-points, 392-point k-mesh for the density of states): 10 min on 16 vCPUs (AMD EPYC).", "Our DFT code, r²SCAN+rVV10+SOC single point with band energies (19 atoms, 49 k-points, bands at 10 k-points): 34 s on 16 vCPUs (AMD EPYC).", "Together these used 3.7 vCPU-hours."]}}